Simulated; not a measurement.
{"formula": "La5Ni2In4", "space_group": "Pbam", "property": "magnetic ground state among collinear orders", "method": {"name": "r²SCAN", "program": "dft", "known_error": "On metals with no moment on V to Ni or in an f shell in our tests, it told rightly whether a magnet has a net moment or is an antiferromagnet in 4 of 7, gave moments to 7 of 18 that have no magnetic order, and made weak magnets' moments several times too large. Its competing phases and elements may have used any of our builds. Put on one zero, their energies agreed within 0.13 meV per atom in nine of ten, but about one magnetic run in fifty ended in another state."}, "notes": ["The moments are spins alone, and a site's is that within a sphere whose radius is about 0.4 of its atom's shortest bond.", "A label such as La1 counts that element's sites, in the structure's order.", "The polarisation is averaged over about 0.1 eV."], "caution": "Some of these results are doubtful; see the notes after them.", "structure": {"cell": {"a": 8.336, "b": 18.56, "c": 3.807}, "sites": [["La", "2a", 0, 0, 0], ["La", "4g", 0.1207, 0.4126, 0], ["La", "4g", 0.2508, 0.2262, 0], ["Ni", "4h", 0.0075, 0.3055, 0.5], ["In", "4h", 0.0529, 0.8482, 0.5], ["In", "4h", 0.208, 0.5743, 0.5]], "relaxed_in": "r²SCAN", "starting_structure": "a guess, made by putting other elements into another crystal's structure, and relaxing or resizing it with learned potentials"}, "values": {"magnetic_order": "ferromagnetic", "kind_of_order_is_decided_in_this_method": false, "net_moment_μB_per_formula_unit": 0.36, "magnetisation_T": 0.014, "site_moments_μB": {"La1": 0.1}, "spin_polarisation_at_fermi_level_percent": 7, "list_of_orders": [{"order": "parallel spins", "energy_meV_per_magnetic_atom": 0}, {"order": "no moments", "energy_meV_per_magnetic_atom": 6.2}]}, "ground_state": {"method": "r²SCAN", "program": "dft", "energy_above_hull_meV_per_atom": 2}, "notes_on_the_results": {"notes": ["By their coarse meshes of k-points, the list's energies can be several meV off.", "The magnetic order is undecided, since the lowest states are too close to rank with confidence. One of them has no moments, and the values are for another. DFT often gives a metal weak moments that the real one lacks, so this one's may not be real.", "No state is clearly lower than this one, of those found from six collinear starts. The list's distances and energies, per magnetic atom, are from rougher runs with fewer k-points, on the structure relaxed from parallel spins. With the full k-points, and relaxed only where that promised a gain, the best other state lies 4.0 meV per magnetic atom higher. Most of the moment lies outside the spheres of the atoms that count as magnetic, so these energies aren't couplings between those atoms' spins. One rougher run, whose opposed spins are slight within the atomic spheres, ended 2.8 meV per magnetic atom above parallel spins, and isn't counted among the other states. The atoms that count as magnetic here are 1/5 of the La."]}}